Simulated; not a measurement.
{"material": "P6₃/mmc CuS(0001) on F-43m CdTe(110)", "family": "metals on semiconductors and insulators", "design": {"substrate": "CdTe", "film": "CuS", "fit": 1}, "method": "One abrupt interface between two stoichiometric slabs in vacuum, at 0 K, with the film strained to the substrate. Indices are on the axes of each space group's standard setting. Each crystal was relaxed beforehand in r²SCAN+rVV10 in VASP. The learned potential PET-MAD ranked its faces and endings, and with D3 chose the arrangement, and but for magnetic metals and some other magnets set the film's thinning and inner displacements and each slab's far face, which DFT holds as they are. r²SCAN+rVV10 in our DFT code (PAW, 480 eV, dipole correction) relaxed up to 6 Å on each side of the interface, and the same atoms of each slab alone, for up to three pairs of endings. The values are those of the pair whose joined cell has the lowest energy in that DFT, once their unlike far faces are allowed for. The joined cells have the same atoms, and what one far face costs more than another is taken from single points of the same method, on slabs as wide as one repeat of the ending, which have those far faces, as the potential relaxed them, under the same top. Band edges are those of the unstrained bulk crystals in HSE06, plus any spin–orbit shift, lined up by the atoms' potentials in each slab's middle, and followed to the interface along any field there. The spin–orbit shifts of CdTe are from r²SCAN in VASP.", "check_against_measurements": {"summary": "The barriers were compared with published measurements on 249 pairs, whatever face was measured and with a pair's two barriers related by its measured gap, and were 0.45 eV off for electrons and 0.53 for holes (root mean square), with the largest misses on wide gaps. Their differences between two substrates under one metal beat predicting none, though for electrons only narrowly without the gaps of over 5 eV, but those between two metals on one substrate didn't: they were 0.44 eV off against 0.38, though 70% of those measured at 0.2 eV or more had the right sign. The works were compared with those of 62 pairs, mostly from liquid drops on ceramics or glass and then raised by 28% (the median by which the solid metals' calculated surface energies exceed their liquids' measured surface tensions), and were 0.76 J/m² too high on average, most of all on nitrides, SiC and diamond, and their differences were worse than predicting none (1.04 against 0.54 J/m²). The dipole is unchecked. Where two metals' barriers were calculated to differ by 0.65 eV or more, the measured difference was typically a third of that, so a ranking of metals is the calculation's, and may not hold in real contacts. The 25 electron barriers that were calculated at 0.6 eV or less, with 1.5 eV or more for holes, were 0.5 eV too low on average. About a fifth of the library was added after this comparison: most of its magnets, ordered alloys and semimetals, every crystal of over 24 atoms, and those with Pr, Nd or a noble gas. Eleven electron barriers with those metals, seven of them Cr's, were then 0.77 eV off, or 0.43 without Cr on BN, which was 2.2 eV too low. Three more were stopped unfinished.", "properties": {"electron barrier": {"bar": "missed, with an error in a change of substrate of 0.63 eV, against a bar of 0.40 and 1.31 for predicting no change", "least_change_taken_as_resolved": "0.65 eV"}, "hole barrier": {"bar": "missed, with an error in a change of substrate of 0.80 eV, against a bar of 0.40 and 1.71 for predicting no change", "least_change_taken_as_resolved": "0.8 eV"}}, "failed": {"a barrier's change between two metals on one substrate": "an error of 0.44 eV, against a bar of 0.40 and 0.38 for predicting no change", "work of separation": "an error in a change of 1.04 J/m², against a bar of 0.45 and 0.54 for predicting no change"}}, "known_limit": "Against measurements of liquid metals on crystals with a gap, this method's works of separation did worse than predicting no change. They are those of ideal, clean faces, and can be many times the measured ones, above all on diamond, SiC and nitrides. Our DFT code often warns that a k-mesh, which is shifted off Γ, lacks the crystal's symmetry. For 107 bulk crystals with that warning, the HSE06 gaps were within 0.1 eV of VASP's. Its effect on the slabs is untested.", "warnings": ["Nothing tests how far the two crystals would react in time, or whether this interface could be grown. Other faces, endings or oxygen contents can give very different values."], "caution": "Some of these results are doubtful; see the notes after them.", "substrate": {"formula": "CdTe", "space_group": "F-43m", "lattice_lengths_A": [6.527, 6.527, 6.527], "face": "(110)", "cells_in_the_ending": 1, "outer_planes_before_relaxing": "CdTe, CdTe at 2.3 Å", "on_the_relaxed_bare_face": "each element's outermost atom lies at a depth of 0.0 Å for Te and 0.8 Å for Cd", "hse06_gap_eV": 1.29, "r2scan_rvv10_gap_without_spin_orbit_coupling_eV": 1.17, "spin_orbit_coupling_included": true, "bare_ionisation_energy_eV": 5.45, "bare_electron_affinity_eV": 4.16}, "film": {"formula": "CuS", "space_group": "P6_3/mmc", "lattice_lengths_A": [3.755, 3.755, 16.253], "face": "(0001)", "cells_in_the_ending": 1, "outer_planes_before_relaxing": "CuS, Cu at 2.3 Å", "on_the_relaxed_bare_face": "each element's outermost atom lies at a depth of 0.0 Å for S and 0.0 Å for Cu", "note": "The lattice lengths are the unstrained crystal's, and the bare levels the strained film's.", "bare_work_function_eV": 5.6}, "fit": "10 cells of CuS(0001) on 4 of CdTe(110), with [1-100] along [001], in 120.5 Å² and 200 atoms; the film is strained by +0.4% and −1.7% in the plane and +0.4% along its normal", "values": {"electron_barrier_eV": 0.83, "hole_barrier_eV": 0.46, "work_of_separation_J_per_m2": 0.3, "shortest_distance_across_A": 2.63, "interface_dipole_eV": 0.62}, "standard_errors": {}, "definitions": {"electron_barrier_eV": "The substrate's conduction edge less the Fermi level.", "hole_barrier_eV": "The Fermi level less the substrate's valence edge.", "work_of_separation_J_per_m2": "The energy to part the interface into two relaxed slabs, with the film still strained.", "shortest_distance_across_A": "The shortest distance between an atom of the substrate and one of the film.", "interface_dipole_eV": "How far joining raises the film's levels against the substrate's, from where a common vacuum level puts them."}, "search": ["the learned potential PET-MAD, with D3's dispersion, relaxed 32 placings of 2 pairs of endings, and has a work of separation of 0.38 J/m² for this one", "CdTe ends, before relaxing and in one cell of its face, in CdTe, CdTe at 2.3 Å", "CuS ends, before relaxing and in one cell of its face, in CuS, Cu at 2.3 Å"], "other_endings": ["in the same DFT with CuS ending in Cu, S at 0.7 Å, S at 2.8 Å, which ranks 0.26 J/m² behind: electron barrier 0.67 eV, hole barrier 0.62 eV, dipole −1.10 eV and work of separation 0.67 J/m², with a bare work function of 3.73 eV for CuS and S–Cd nearest across (its joined cell's furthest atom, of S, moved 1.48 Å; less sure, for a rearranged joined cell)"], "bonding": "shortest distance across 2.63 Å (Cu–Te, the film's atom first); contacts within 1.17 times their covalent radii and 0.7 Å of both atoms' shortest: Cu–Te 3.3 per nm² at 2.63–2.69 Å, S–Cd 0.8 per nm² at 2.76 Å", "structure": {"cell_A": [[0.0, 6.527, 0.0], [-18.461, 0.0, 0.0], [0.0, 0.0, 51.2]], "symbols": "Cd Te Cd Te Cd Te Cd Te Cd Te Cd Te Cd Te Cd Te Cd Te Cd Te Cd Te Cd Te Cd Te Cd Te Cd Te Cd Te Cd Te Cd Te Cd Te Cd Te Cd Te Cd Te Cd Te Cd Te Cd Te Cd Te Cd Te Cd Te Cd Te Cd Te Cd Te Cd Te Cd Te Cd Te Cd Te Cd Te Cd Te Cd Te Cd Te Cd Te Cu S S Cu Cu S Cu S S Cu Cu S Cu S S Cu Cu S Cu S S Cu Cu S Cu S S Cu Cu S Cu S S Cu Cu S Cu S S Cu Cu S Cu S S Cu Cu S Cu S S Cu Cu S Cu S S Cu Cu S Cu S S Cu Cu S Cu S S Cu Cu S Cu S S Cu Cu S Cu S S Cu Cu S Cu S S Cu Cu S Cu S S Cu Cu S Cu S S Cu Cu S Cu S S Cu Cu S Cu S S Cu Cu S Cu S S Cu Cu S", "substrate_atoms": 80, "positions_from_the_learned_potential_A": [[-11.54, 3.73, 7.68], [-13.85, 5.04, 6.88], [-13.85, 6.46, 9.3], [-11.54, 1.58, 9.43], [-11.54, 3.26, 11.69], [-13.85, 4.9, 11.69], [-13.85, 6.53, 14.0], [-11.54, 1.63, 14.0], [-11.54, 3.26, 16.3], [-13.85, 4.9, 16.3], [-13.85, 0.0, 18.61], [-11.54, 1.63, 18.61], [-11.54, 3.26, 20.92], [-13.85, 4.9, 20.92], [-13.85, 0.0, 23.23], [-11.54, 1.63, 23.23], [-11.48, 3.36, 25.47], [-13.81, 4.95, 25.59], [-13.81, 0.11, 27.87], [-11.58, 1.77, 27.75], [-6.93, 3.73, 7.68], [-9.23, 5.04, 6.88], [-9.23, 6.46, 9.3], [-6.93, 1.58, 9.43], [-6.92, 3.26, 11.69], [-9.23, 4.9, 11.69], [-9.23, 6.53, 14.0], [-6.92, 1.63, 14.0], [-6.92, 3.26, 16.3], [-9.23, 4.9, 16.3], [-9.23, 0.0, 18.61], [-6.92, 1.63, 18.61], [-6.92, 3.26, 20.92], [-9.23, 4.9, 20.92], [-9.23, 0.0, 23.23], [-6.92, 1.63, 23.23], [-6.96, 3.36, 25.47], [-9.22, 5.03, 25.66], [-9.21, 0.29, 27.94], [-6.84, 1.77, 27.76], [-2.31, 3.73, 7.68], [-4.62, 5.04, 6.88], [-4.62, 6.46, 9.3], [-2.31, 1.58, 9.43], [-2.31, 3.26, 11.69], [-4.62, 4.9, 11.69], [-4.62, 6.53, 14.0], [-2.31, 1.63, 14.0], [-2.31, 3.26, 16.3], [-4.62, 4.9, 16.3], [-4.62, 0.0, 18.61], [-2.31, 1.63, 18.61], [-2.31, 3.26, 20.92], [-4.62, 4.9, 20.92], [-4.62, 0.0, 23.23], [-2.31, 1.63, 23.23], [-2.44, 3.26, 25.52], [-4.64, 4.96, 25.6], [-4.61, 0.1, 27.89], [-2.27, 1.62, 27.76], [-16.16, 3.73, 7.68], [-0.0, 5.04, 6.88], [-0.0, 6.46, 9.3], [-16.16, 1.58, 9.43], [-16.15, 3.26, 11.69], [0.0, 4.9, 11.69], [-18.46, 6.53, 14.0], [-16.15, 1.63, 14.0], [-16.15, 3.26, 16.3], [-18.46, 4.9, 16.3], [0.0, 0.0, 18.61], [-16.15, 1.63, 18.61], [-16.15, 3.26, 20.92], [0.0, 4.9, 20.92], [0.0, 0.0, 23.23], [-16.15, 1.63, 23.23], [-16.01, 3.26, 25.52], [-18.45, 4.7, 25.38], [-18.44, 0.23, 27.18], [-16.16, 1.62, 27.76], [-1.83, 6.42, 44.32], [-1.83, 4.26, 44.11], [-1.83, 4.29, 41.92], [-3.68, 5.39, 41.22], [-1.81, 6.49, 38.91], [-3.66, 5.38, 38.91], [-3.66, 5.4, 36.59], [-1.81, 4.29, 35.88], [-1.82, 4.27, 33.79], [-1.81, 6.42, 33.07], [-3.61, 5.28, 30.67], [-1.78, 6.44, 30.83], [-5.53, 6.42, 44.32], [-5.53, 4.26, 44.11], [-5.53, 4.29, 41.92], [-7.37, 5.39, 41.22], [-5.5, 6.49, 38.91], [-7.35, 5.38, 38.91], [-7.35, 5.4, 36.59], [-5.5, 4.29, 35.88], [-5.49, 4.29, 33.78], [-5.48, 6.43, 33.01], [-7.31, 5.45, 30.71], [-5.42, 6.51, 30.66], [-3.68, 3.15, 44.32], [-3.68, 1.0, 44.11], [-3.68, 1.02, 41.92], [-5.53, 2.13, 41.22], [-3.66, 3.23, 38.91], [-5.51, 2.12, 38.91], [-5.5, 2.13, 36.59], [-3.66, 1.03, 35.88], [-3.65, 1.02, 33.78], [-3.66, 3.17, 33.04], [-5.63, 2.16, 30.15], [-3.74, 3.12, 30.8], [-9.22, 6.42, 44.32], [-9.22, 4.26, 44.11], [-9.22, 4.29, 41.92], [-11.06, 5.39, 41.22], [-9.2, 6.49, 38.91], [-11.04, 5.38, 38.91], [-11.04, 5.4, 36.59], [-9.2, 4.29, 35.88], [-9.2, 4.3, 33.79], [-9.2, 6.46, 33.04], [-11.1, 5.45, 30.71], [-9.21, 0.0, 30.66], [-7.37, 3.15, 44.32], [-7.37, 1.0, 44.11], [-7.37, 1.02, 41.92], [-9.22, 2.13, 41.22], [-7.35, 3.23, 38.91], [-9.2, 2.12, 38.91], [-9.2, 2.13, 36.59], [-7.35, 1.03, 35.88], [-7.33, 1.02, 33.77], [-7.35, 3.18, 33.11], [-9.2, 2.19, 30.8], [-7.36, 3.31, 30.89], [-12.91, 6.42, 44.32], [-12.91, 4.26, 44.11], [-12.91, 4.29, 41.92], [-14.76, 5.39, 41.22], [-12.89, 6.49, 38.91], [-14.74, 5.38, 38.91], [-14.74, 5.4, 36.59], [-12.89, 4.29, 35.88], [-12.91, 4.29, 33.78], [-12.92, 6.44, 33.01], [-14.79, 5.28, 30.67], [-12.99, 6.51, 30.67], [-11.06, 3.15, 44.32], [-11.06, 1.0, 44.11], [-11.06, 1.02, 41.92], [-12.91, 2.13, 41.22], [-11.04, 3.23, 38.91], [-12.89, 2.12, 38.91], [-12.89, 2.13, 36.59], [-11.04, 1.03, 35.88], [-11.07, 1.02, 33.77], [-11.06, 3.19, 33.11], [-12.78, 2.17, 30.14], [-11.05, 3.31, 30.89], [-16.6, 6.42, 44.32], [-16.6, 4.26, 44.11], [-16.6, 4.29, 41.92], [-18.45, 5.39, 41.22], [-16.58, 6.49, 38.91], [-18.43, 5.38, 38.91], [-18.43, 5.4, 36.59], [-16.58, 4.29, 35.88], [-16.59, 4.27, 33.79], [-16.59, 6.42, 33.07], [-18.43, 5.26, 30.69], [-16.62, 6.44, 30.83], [-14.76, 3.15, 44.32], [-14.76, 1.0, 44.11], [-14.76, 1.02, 41.92], [-16.6, 2.13, 41.22], [-14.74, 3.23, 38.91], [-16.58, 2.12, 38.91], [-16.58, 2.13, 36.59], [-14.74, 1.03, 35.88], [-14.75, 1.03, 33.78], [-14.74, 3.18, 33.04], [-16.55, 2.08, 30.29], [-14.66, 3.13, 30.8], [-18.45, 3.15, 44.32], [-18.45, 1.0, 44.11], [-18.45, 1.02, 41.92], [-1.83, 2.13, 41.22], [-18.43, 3.23, 38.91], [-1.81, 2.12, 38.91], [-1.81, 2.13, 36.59], [-18.43, 1.03, 35.88], [-18.43, 1.01, 33.79], [-18.43, 3.17, 33.05], [-1.86, 2.08, 30.29], [-18.44, 3.1, 30.8]], "relaxed_positions_A": [[-11.54, 3.73, 7.68], [-13.85, 5.04, 6.88], [-13.85, 6.46, 9.3], [-11.54, 1.58, 9.43], [-11.54, 3.26, 11.69], [-13.85, 4.9, 11.69], [-13.85, 6.53, 14.0], [-11.54, 1.63, 14.0], [-11.54, 3.26, 16.3], [-13.85, 4.9, 16.3], [-13.85, 0.0, 18.61], [-11.54, 1.63, 18.61], [-11.54, 3.26, 20.92], [-13.85, 4.9, 20.92], [-13.85, 0.0, 23.23], [-11.54, 1.63, 23.23], [-11.47, 3.35, 25.46], [-13.81, 4.92, 25.57], [-13.84, 0.07, 27.84], [-11.61, 1.73, 27.74], [-6.93, 3.73, 7.68], [-9.23, 5.04, 6.88], [-9.23, 6.46, 9.3], [-6.93, 1.58, 9.43], [-6.92, 3.26, 11.69], [-9.23, 4.9, 11.69], [-9.23, 6.53, 14.0], [-6.92, 1.63, 14.0], [-6.92, 3.26, 16.3], [-9.23, 4.9, 16.3], [-9.23, 0.0, 18.61], [-6.92, 1.63, 18.61], [-6.92, 3.26, 20.92], [-9.23, 4.9, 20.92], [-9.23, 0.0, 23.23], [-6.92, 1.63, 23.23], [-6.97, 3.35, 25.46], [-9.22, 5.03, 25.67], [-9.21, 0.31, 27.95], [-6.81, 1.74, 27.74], [-2.31, 3.73, 7.68], [-4.62, 5.04, 6.88], [-4.62, 6.46, 9.3], [-2.31, 1.58, 9.43], [-2.31, 3.26, 11.69], [-4.62, 4.9, 11.69], [-4.62, 6.53, 14.0], [-2.31, 1.63, 14.0], [-2.31, 3.26, 16.3], [-4.62, 4.9, 16.3], [-4.62, 0.0, 18.61], [-2.31, 1.63, 18.61], [-2.31, 3.26, 20.92], [-4.62, 4.9, 20.92], [-4.62, 0.0, 23.23], [-2.31, 1.63, 23.23], [-2.41, 3.26, 25.51], [-4.64, 4.92, 25.58], [-4.59, 0.06, 27.86], [-2.27, 1.61, 27.76], [-16.16, 3.73, 7.68], [-0.0, 5.04, 6.88], [-0.0, 6.46, 9.3], [-16.16, 1.58, 9.43], [-16.15, 3.26, 11.69], [0.0, 4.9, 11.69], [-18.46, 6.53, 14.0], [-16.15, 1.63, 14.0], [-16.15, 3.26, 16.3], [-18.46, 4.9, 16.3], [0.0, 0.0, 18.61], [-16.15, 1.63, 18.61], [-16.15, 3.26, 20.92], [0.0, 4.9, 20.92], [0.0, 0.0, 23.23], [-16.15, 1.63, 23.23], [-16.04, 3.26, 25.51], [-18.45, 4.72, 25.4], [-18.44, 0.19, 27.27], [-16.16, 1.62, 27.76], [-1.84, 6.41, 44.34], [-1.84, 4.25, 44.12], [-1.84, 4.28, 41.94], [-3.69, 5.39, 41.24], [-1.82, 6.49, 38.93], [-3.67, 5.38, 38.93], [-3.67, 5.39, 36.6], [-1.82, 4.28, 35.89], [-1.82, 4.28, 33.8], [-1.81, 6.44, 33.07], [-3.66, 5.3, 30.67], [-1.79, 6.41, 30.83], [-5.53, 6.41, 44.34], [-5.53, 4.25, 44.12], [-5.53, 4.28, 41.94], [-7.38, 5.39, 41.24], [-5.51, 6.49, 38.93], [-7.36, 5.38, 38.93], [-7.36, 5.39, 36.6], [-5.51, 4.28, 35.89], [-5.5, 4.3, 33.8], [-5.49, 6.46, 33.02], [-7.32, 5.48, 30.73], [-5.43, 6.55, 30.7], [-3.69, 3.14, 44.34], [-3.69, 0.99, 44.12], [-3.69, 1.01, 41.94], [-5.53, 2.12, 41.24], [-3.67, 3.22, 38.93], [-5.51, 2.11, 38.93], [-5.51, 2.13, 36.6], [-3.67, 1.02, 35.89], [-3.64, 1.03, 33.79], [-3.67, 3.19, 33.05], [-5.62, 2.2, 30.11], [-3.74, 3.15, 30.8], [-9.23, 6.41, 44.34], [-9.22, 4.25, 44.12], [-9.22, 4.28, 41.94], [-11.07, 5.39, 41.24], [-9.2, 6.49, 38.93], [-11.05, 5.38, 38.93], [-11.05, 5.39, 36.6], [-9.2, 4.28, 35.89], [-9.2, 4.29, 33.81], [-9.2, 6.46, 33.05], [-11.09, 5.48, 30.73], [-9.21, 0.02, 30.69], [-7.38, 3.14, 44.34], [-7.38, 0.99, 44.12], [-7.38, 1.01, 41.94], [-9.23, 2.12, 41.24], [-7.36, 3.22, 38.93], [-9.2, 2.11, 38.93], [-9.2, 2.13, 36.6], [-7.36, 1.02, 35.89], [-7.34, 1.04, 33.79], [-7.35, 3.2, 33.1], [-9.2, 2.22, 30.79], [-7.35, 3.34, 30.88], [-12.92, 6.41, 44.34], [-12.92, 4.25, 44.12], [-12.92, 4.28, 41.94], [-14.76, 5.39, 41.24], [-12.9, 6.49, 38.93], [-14.74, 5.38, 38.93], [-14.74, 5.39, 36.6], [-12.9, 4.28, 35.89], [-12.9, 4.3, 33.8], [-12.92, 6.46, 33.02], [-14.75, 5.3, 30.67], [-12.98, 6.54, 30.7], [-11.07, 3.14, 44.34], [-11.07, 0.99, 44.12], [-11.07, 1.01, 41.94], [-12.92, 2.12, 41.24], [-11.05, 3.22, 38.93], [-12.9, 2.11, 38.93], [-12.9, 2.13, 36.6], [-11.05, 1.02, 35.89], [-11.06, 1.04, 33.79], [-11.06, 3.2, 33.1], [-12.8, 2.2, 30.11], [-11.06, 3.33, 30.88], [-16.61, 6.41, 44.34], [-16.61, 4.25, 44.12], [-16.61, 4.28, 41.94], [-18.46, 5.39, 41.24], [-16.59, 6.49, 38.93], [-18.43, 5.38, 38.93], [-18.43, 5.39, 36.6], [-16.59, 4.28, 35.89], [-16.59, 4.28, 33.8], [-16.59, 6.44, 33.07], [-18.43, 5.26, 30.68], [-16.61, 6.41, 30.83], [-14.76, 3.14, 44.34], [-14.76, 0.99, 44.12], [-14.76, 1.01, 41.94], [-16.61, 2.12, 41.24], [-14.74, 3.22, 38.93], [-16.59, 2.11, 38.93], [-16.59, 2.13, 36.6], [-14.74, 1.02, 35.89], [-14.76, 1.03, 33.79], [-14.74, 3.19, 33.05], [-16.55, 2.06, 30.32], [-14.67, 3.15, 30.8], [-18.46, 3.14, 44.34], [-18.45, 0.99, 44.12], [-18.45, 1.01, 41.94], [-1.84, 2.12, 41.24], [-18.43, 3.22, 38.93], [-1.82, 2.11, 38.93], [-1.82, 2.13, 36.6], [-18.43, 1.02, 35.89], [-18.43, 1.02, 33.8], [-18.43, 3.17, 33.07], [-1.86, 2.06, 30.31], [-18.44, 3.1, 30.82]], "largest_force_eV_per_A": 0.037}, "notes_on_the_results": {"warnings": ["The comparison with measurements ranked the pairs of endings by their works of separation less the learned potential's costs of cutting their faces, and wasn't repeated with this ranking."]}, "run_times": ["structure search with the learned potential PET-MAD and D3 (200 atoms): 443 s on 16 vCPUs (AMD EPYC).", "r²SCAN+rVV10 potentials and edges of a bulk crystal in our DFT code (2 atoms): 4 s on 16 vCPUs (AMD EPYC).", "HSE06 band edges of a bulk crystal in our DFT code (2 atoms): 9 s on 16 vCPUs (AMD EPYC).", "r²SCAN+rVV10 relaxation of a slab in our DFT code, 5 runs (80 to 200 atoms): 118 to 1,391 s each on 16 vCPUs (AMD EPYC, Intel Xeon).", "r²SCAN+rVV10 single point of a slab in our DFT code, 2 runs (200 atoms): 328 to 358 s each on 60 vCPUs (Intel Xeon).", "r²SCAN+rVV10 single point of a slab in our DFT code, 3 runs (80 to 120 atoms): 84 to 215 s each on 16 vCPUs (AMD EPYC).", "r²SCAN+rVV10 single points of two or three slabs that differ in their far faces, for the ranking, in our DFT code (12 to 24 atoms): 364 s on 16 vCPUs (Intel Xeon).", "HSE06 band edges of CdTe, at listed points and over the zone, in our DFT code (2 atoms): 10 s on 16 vCPUs (AMD EPYC)."]}